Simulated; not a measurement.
{"formula": "Sc12Co5Te", "space_group": "Immm", "property": "magnetocrystalline anisotropy and orbital moments", "method": {"name": "r²SCAN with spin–orbit coupling, in the projected form, by second variation, summed by tetrahedra", "program": "dft", "known_error": "On 20 ferromagnetic metals in our tests, given their measured structures and orders, it had the measured easy direction for 16 and the anisotropy constant within a factor of two for 10, but another order can reverse its sign. r²SCAN has no unique form for spins that can tilt. On 60 random magnets with small cells, in the DFT code but with smearing, older PAW data and coarser k-meshes, the spin–orbit part in its multicollinear form, which we trust less, differed from the projected form's by a median of 21%, and had the other sign for 6. In the projected form, second variation came within 10% of self-consistent runs for 56 of the 58 of those that had both."}, "notes": ["The anisotropy is for 0 K, and includes the dipolar energy. We haven't tested the orbital moments against measurements.", "An element's sites are numbered as they come in the structure.", "The remaining notes are on the crystal's structure and ground state.", "r²SCAN can give a metal moments that are too large, or that the real one lacks, and can choose the wrong order."], "structure": {"cell": {"a": 8.864, "b": 8.704, "c": 9.119}, "sites": [["Sc", "8l", 0, 0.3114, 0.3198], ["Sc", "8m", 0.1999, 0, 0.2217], ["Sc", "8n", 0.1782, 0.2735, 0], ["Co", "2a", 0, 0, 0], ["Co", "4e", 0.3471, 0, 0], ["Co", "4j", 0.5, 0, 0.3818], ["Te", "2c", 0.5, 0.5, 0]], "relaxed_in": "r²SCAN", "starting_structure": "a guess, made by putting other elements into another crystal's structure, and relaxing or resizing it with learned potentials"}, "values": {"anisotropy_constant_MJ_per_m3": 0.0005, "anisotropy_energy_meV_per_magnetic_atom": 0.0012, "hard_axis": "c", "direction_is_clear_of_the_k_point_error": false, "orbital_moments_μB": {"spins along a": {"Sc2": -0.001, "Co1": 0.052, "Co2": 0.008, "Co3": 0.015}, "spins along b": {"Sc2": -0.004, "Co1": 0.049, "Co2": 0.007, "Co3": 0.017}}}, "ground_state": {"method": "r²SCAN", "program": "dft", "energy_above_hull_meV_per_atom": 4, "magnetic_order": "ferrimagnetic"}, "notes_on_the_results": {"notes": ["Spin–orbit coupling is added to the collinear state by second variation. In r²SCAN the spin moments within atomic spheres are Sc2 −0.05, Co1 1.40, Co2 0.27, Co3 −0.38 μB. The magnetic atoms are taken to be those of Co1.", "The easiest direction comes out as a. Spins along b cost 0.0012 meV per magnetic atom more, and along c, the hardest, 0.0568. The barrier between the first two is K = 0.0005 MJ/m³, to within about 0.0018 from the k-points and how they are summed. K is too near its error, so which direction is easier isn't settled.", "In meV per magnetic atom, the energy along b less that along a is made of +0.0063 from spin–orbit coupling in second variation with smearing, −0.0081 from removing the smearing and +0.0029 from the dipolar fields between the atoms (without a sample's shape). Half the change in each element's spin–orbit energy is Sc +0.0026, Co +0.0004, Te +0.0041. That splits what two elements cause together equally between them, and would add up to the first part if second order were exact. The shares leave out what removing the smearing adds, so they are at best a rough guide to which element causes the anisotropy.", "Orbital moments are means over a site's atoms, projected on orthogonalised (Löwdin) atomic orbitals, in second variation, and positive where parallel to the atom's spin.", "The dipolar part is summed over the spin density of the run without spin–orbit coupling. It leaves out each atom's field on itself, taking an atom to be all the points that lie nearest to it. With touching spheres as the atoms, it would be +0.0039 meV per magnetic atom, in place of +0.0029.", "In its projected form, r²SCAN sees the spin density only along the direction that is being tested, so a tilt of the spins away from that direction has no exchange field.", "The finest k-mesh has 864 points. The directions' energies are summed on it by tetrahedra, which have no smearing but converge more slowly with the k-mesh. The density, the spin and orbital moments and the elements' shares have a Gaussian smearing of 0.1 eV. The PAW data and the cutoff, of 561 eV, are the defaults of the DFT code."]}, "run_times": {"this_property": ["r²SCAN single point (18 atoms, 108 k-points, spin-polarised): 78 s on 8 vCPUs (Intel Xeon).", "NumPy and SciPy, dipolar sum over the spin density: 16 s on 8 vCPUs (Intel Xeon).", "r²SCAN single point with force-theorem magnetic anisotropy, continued from the converged state (18 atoms, 108 k-points, 864-point k-mesh for the non-self-consistent bands, spin-polarised): 7.7 min on 8 vCPUs (Intel Xeon).", "Together these used 74 vCPU-minutes."]}}